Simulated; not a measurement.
{"series": "Ir clusters on hydroxylated monoclinic HfO₂(-111), with 2.3 terminal OH and 2.3 bridging OH per nm²", "what_changes": "the number of atoms", "about": "These values are gathered from the members' own records, and the series may have further members that aren't given here. A pair of members is compared in the methods that have both. The methods disagree on it if two put it in opposite orders, each by more than any stated margin, and it's otherwise too close to tell if one is within that margin. Signs are counted likewise. A percentage is null where the mean size is within the margin. Agreement between methods doesn't show that they're right.", "quantities": [{"quantity": "energy per atom over the bulk metal, in eV", "methods_and_checks": ["Slab DFT in our DFT code, on the lowest flat and heaped clusters that a search with learned potentials and DFT found. Each semilocal method relaxed those, and any hybrid's or VASP's values are single points. A positive binding is a gain. One that breaks or much stretches a bond of the slab counts as reacted, and is used only where no other was found, or where most clusters react. A cluster is heaped if an atom sits on top of others, or stands over 1.2 Å above one and clearly further from the slab, so an upright one counts. Any other is called flat, and can be tilted, puckered or even three-dimensional. Either may be a saddle. This method missed our own marks against measurements. In r²SCAN+rVV10, dimers' binding on metals had a median error of 47% (0.09 eV; always guessing the measured median gives 34%), too strong in 6 of 14, with the right sign in 10 of 11 changes over 0.1 eV. Lone atoms' binding, nearly all on metals, had a median error of 26% (0.53 eV; always guessing the measured median gives 15%), too strong in 21 of 26, with the right sign in 48 of 62 changes over 0.1 eV. Whether the flat cluster of six is the lower gave the observed wetting in 50 of 59 pairs, and wrongly said 'wets' in 9 and 'does not wet' in 0, while guessing that metals alone are wetted gets 50. No nitride, silica or passivated face was among these. The search can miss a form's lowest cluster, and the slab, its mesh or a sheet's cell can be too small. A search of twice the effort from another seed, on 25 random pairs whose surface mostly stays intact, ended over 0.1 eV lower for 8 of 129 structures and as much higher for 1 (by at most 1.2 eV, or 11% of that one's binding against free atoms). It found 6 forms that the first hadn't, and missed 3. With a denser mesh (and a metal one layer thicker) or a wider sheet, the binding per atom of 12 clusters of four against free atoms moved by at most 0.09 eV (2%). Heaped less flat moved by at most 0.11 eV (10% of its mean size), but for one case whose new search missed the lowest heap, by 2.0 eV."], "members": [{"member": "2 atoms", "note": "The surface reacts, and a lower structure may well have been missed.", "r²SCAN+rVV10": 3.08, "PBEsol": 3.16, "rev-vdW-DF2": 3.1}, {"member": "3 atoms", "note": "The surface reacts, and a lower structure may well have been missed.", "r²SCAN+rVV10": 2.72, "PBEsol": 2.79, "rev-vdW-DF2": 2.66}], "agreement": {"margin": 0.04, "all methods": {"on_each_member's_sign": {"agree": 2, "disagree": 0}, "on_each_pair's_order": {"agree": 1, "disagree": 0}}, "PBEsol against r²SCAN+rVV10": {"on_each_member's_sign": {"agree": 2, "disagree": 0}, "on_each_pair's_order": {"agree": 1, "disagree": 0}, "mean_difference": 0.075, "mean_absolute_difference_as_percent_of_the_mean_size": 2.6, "mean_absolute_difference_in_changes_between_members_as_percent_of_their_mean_size": 2.8}, "rev-vdW-DF2 against r²SCAN+rVV10": {"on_each_member's_sign": {"agree": 2, "disagree": 0}, "on_each_pair's_order": {"agree": 1, "disagree": 0}, "mean_difference": -0.02, "mean_absolute_difference_as_percent_of_the_mean_size": 1.4, "mean_absolute_difference_in_changes_between_members_as_percent_of_their_mean_size": 22.2}}}]}